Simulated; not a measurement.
{"reaction": "SiH2(OCH3)2 + H2 → SiH3OCH3 + CH3OH", "what": "Hydrogenolysis in the gas: one H of H2 takes the place of CH3O on Si, and that leaves with the other.", "about": "One reaction of two uncharged molecules in the gas. The first is a precursor for atomic layer or chemical vapour deposition, a fragment of one or the product of its earlier exchanges, and the other a co-reactant, etchant, by-product or radical that it may meet. Such reactions run where doses overlap, and are only analogues of those on a surface. The reaction was listed by rule, so the same pair may react faster in another way, and its molecules may never have been made. Each is taken as a monomer, though some, such as BH3 and many of Al's, dimerise. Formulas show which atoms are joined, and no multiple bonds.", "method": {"program": "PySCF 2.15.1, in Gaussian basis sets with density fitting. Elements beyond Kr have scalar-relativistic core potentials, and lighter ones no relativity.", "search": "The learned potential OrbMol-v2 searched each molecule's shapes, conformers and spins. It sought the path from random guesses with the bonds half made, and by drawing the free molecules together, and followed each saddle down on both sides. Isomers of one complex are taken to interconvert freely.", "structures": "The lowest few forms of each molecule and the lowest path's saddles were relaxed in ωB97X-D3(BJ), in def2-TZVP with def2-SVP on C and H. So were that path's intermediates, and the reactants' complex and the deepest one where the potential binds them by over 34 kJ/mol, in one whole spin. That functional also gave the harmonic vibrations (by finite differences), the dipoles, the Mayer bond orders and the Hirshfeld charges, whose free atoms are spherical, spin-restricted Hartree–Fock ones.", "energies": "Single points on those structures in def2-TZVPD, with no counterpoise correction. ωB97M-V is the main method, and each molecule has the spin that is lowest in it. Open shells are unrestricted, and so is a singlet saddle, pair's complex or molecule with a partly filled d shell, where ωB97X-D3(BJ) finds that lower. Those states were tested for stability only in that functional, from which the others start. The d⁰ molecules of Cr, Ru and Os were tested too, unless a doubt says otherwise, but are taken as open shells only where all four functionals prefer that by 8 kJ/mol or more, since exact exchange favours it. Other singlet molecules are restricted and untested. r²SCAN has no exact exchange, and usually puts barriers too low. Spin–orbit coupling is left out, but for the levels of free O, OH and halogen atoms, which are from separate first-order PBE0 runs in our DFT code.", "CCSD(T)": "On restricted Hartree–Fock orbitals with a frozen core, in def2-TZVPP, plus MP2's change on going to def2-QZVPP. It isn't extrapolated to a complete basis. Transition metals' outer s and p shells, and the d shells of Ga to Br and In to I, are correlated in these valence bases with no counterpoise correction, which overbinds their saddles and complexes (by up to 26 kJ/mol, or 39%, in a few tests in MP2).", "thermal_terms": "Ideal gases at 1 bar, of rigid rotors with unscaled harmonic vibrations, each in one conformer. The entropy of modes under about 100 cm⁻¹ is damped by Grimme's formula. All the methods share these terms.", "rates": "Transition-state theory from the free reactants over each saddle, with Eckart's tunnelling. That is in series with their meeting, as hard spheres 5 Å across, and with the products' parting, by detailed balance with such a meeting (or for a single product, with its falling apart at kT/h). They're forward rates, in the limit of high pressure, with any complex in a steady state. An error of 10 kJ/mol changes one eightfold at 300 °C. The shared entropies' error can be tenfold too, and isn't in the spread."}, "known_errors": ["Against measurements on small molecules, ωB97M-V missed three of our five marks. Its reaction enthalpies are off by 7 kJ/mol on average (8%) in 27 cases with no transition metal, which passed, and by 20 (24%) in 14 with one, which missed. Its 16 rates of abstraction are off threefold on average, which passed. Its 12 other rates are off twentyfold, and their changes between like cases by 106%, which missed. The worst are its only two of transition metals: Ti(NMe2)4 with NH3 is ten million times too slow, for no known reason, and Fe(CO)4 with H2, which changes spin, 20,000 times too fast. Its 20 activation energies are off by 7 kJ/mol (42%), which missed. In that order CCSD(T), which lacks that Ti case, is off by 6%, 16%, elevenfold, eightfold and 21%. Four more cases have no calculated rate. Nearly all the rates are of silanes and germanes, and none is of Mo, W, Ru, Rh or Ir, nor of an exchange between centres, a silylation, an addition to an oxo or a transfer of O.", "In 47 random cases with a rate, most of them small, a separate search from other random starts gave one over ten times higher in 1 (2%), by 300,000 times, and over ten times lower in 2.", "DFT refines only the potential's lowest saddle for a stage, unless that fails. "], "molecules": {"SiH2(OCH3)2": {"spin": "singlet", "reacting_bonds": ["Si–O 1.64 Å, order 1.16"], "charges_e": ["Si +0.44"], "dipole_D": 1.22, "symmetry_number": 2}, "H2": {"spin": "singlet", "reacting_bonds": ["H–H 0.76 Å, order 1.00"], "dipole_D": 0.0, "symmetry_number": 2}, "SiH3OCH3": {"spin": "singlet", "reacting_bonds": ["Si–H 1.48 Å, order 0.96"], "charges_e": ["Si +0.38"], "dipole_D": 1.22, "symmetry_number": 1}, "CH3OH": {"spin": "singlet", "reacting_bonds": ["H–O 0.96 Å, order 0.98"], "dipole_D": 1.78, "symmetry_number": 1}}, "reaction_enthalpy_at_298_K_kJ_mol": {"ωB97M-V": 106.1, "PW6B95-D3(BJ)": 104.3, "PBE0-D3(BJ)": 97.8, "r²SCAN-D4": 109.6, "CCSD(T)": 106.4, "range": "11.8 kJ/mol, 11% of their mean size", "signs": "agree"}, "of_which_zero_point_kJ_mol": 15.5, "reaction_entropy_at_298_K_J_mol_K": 44.9, "ωB97M-V_reaction_free_energy_at_1_bar_kJ_mol": {"100 °C": 88.8, "200 °C": 83.8, "300 °C": 79.1, "400 °C": 74.5}, "paths": [{"whole_spin": "singlet", "tries": 144, "path": "The lowest found. A lower one may exist.", "stages": [{"saddle_between": "the reactants' complex and the products' complex, by descents on the potential, whose saddle is like this one", "imaginary_mode_cm-1": "1098i", "enthalpy_over_the_free_reactants_at_298_K_kJ_mol": {"ωB97M-V": 212.6, "PW6B95-D3(BJ)": 212.0, "PBE0-D3(BJ)": 198.5, "r²SCAN-D4": 203.4, "CCSD(T)": 221.6, "range": "23.1 kJ/mol, 11% of their mean size", "signs": "agree"}, "of_which_zero_point_kJ_mol": 12.1, "entropy_at_298_K_J_mol_K": -123.7, "parting": ["Si–O 1.86 Å, order 0.63", "H–H 1.18 Å, order 0.35"], "forming": ["Si–H 1.76 Å, order 0.58", "H–O 1.10 Å, order 0.56"], "other_bonds_between_the_two": ["Si–H 1.92 Å, order 0.16"], "charge_on_the_first_reactants_atoms_e": 0.01, "structure_Å": "C 0.00 0.00 0.00; H 0.93 -0.14 -0.57; H 0.14 -0.32 1.04; H -0.29 1.06 -0.05; O -1.06 -0.78 -0.57; Si -1.73 -0.38 -2.26; H -0.75 -0.09 -3.33; H -3.08 -0.92 -2.54; O -2.07 1.21 -1.86; C -3.12 1.52 -0.96; H -4.02 0.91 -1.16; H -2.82 1.34 0.09; H -3.39 2.58 -1.07; H -1.13 -2.04 -2.25; H -0.84 -1.68 -1.16"}]}], "rates": {"°C": [100, 200, 300, 400], "log10_rate_constant_cm3_per_molecule_and_s": {"ωB97M-V": [-42.2, -35.8, -31.7, -28.7], "PW6B95-D3(BJ)": [-42.1, -35.8, -31.6, -28.7], "PBE0-D3(BJ)": [-40.2, -34.3, -30.4, -27.6], "r²SCAN-D4": [-40.9, -34.8, -30.8, -28.0], "CCSD(T)": [-43.5, -36.8, -32.5, -29.4], "range": [3.3, 2.5, 2.1, 1.8]}, "ωB97M-V_log10_chance_per_collision": [-33.4, -27.1, -23.0, -20.0], "ωB97M-V_limited_at_300_°C_by": "a saddle", "ωB97M-V_tunnelling_factor_at_the_highest_saddle": [2.4, 1.7, 1.4, 1.3]}, "run_times": ["search over shapes, conformers and spins, with the learned potential OrbMol-v2, 4 runs (2 to 13 atoms): 12 to 36 s each on 4 vCPUs (AMD EPYC, Intel Xeon).", "ωB97X-D3(BJ) relaxations and vibrations, and single points in four functionals, in PySCF (13 atoms): 249 s on 8 vCPUs (Intel Xeon).", "ωB97X-D3(BJ) relaxations and vibrations, and single points in four functionals, in PySCF, 3 runs (2 to 9 atoms): 8 to 119 s each on 4 vCPUs (AMD EPYC, Intel Xeon).", "search for a reaction's path, with the learned potential OrbMol-v2, 2 runs (15 atoms): 331 to 424 s each on 16 vCPUs (AMD EPYC).", "ωB97X-D3(BJ) saddle search and vibrations, and single points in four functionals, in PySCF (15 atoms): 511 s on 8 vCPUs (AMD EPYC).", "CCSD(T) in a triple-zeta basis, and MP2 in that and a quadruple-zeta one, in PySCF (15 atoms): 1,765 s on 16 vCPUs (AMD EPYC).", "CCSD(T) in a triple-zeta basis, and MP2 in that and a quadruple-zeta one, in PySCF (13 atoms): 562 s on 8 vCPUs (AMD EPYC).", "CCSD(T) in a triple-zeta basis, and MP2 in that and a quadruple-zeta one, in PySCF, 3 runs (2 to 9 atoms): 4 to 110 s each on 4 vCPUs (AMD EPYC, Intel Xeon)."]}